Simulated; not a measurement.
{"property": "energy of slip along a plane", "host": "AlAs", "host_structure": "zinc-blende", "slip": "slip by 1/2[1 -1 0] on (1 1 1), in the shuffle set", "condition": "−2% of biaxial strain", "series": ["The slip by 1/2[1 -1 0] on (1 1 1), in the shuffle set in zinc-blende AlAs, by biaxial strain"], "definition": "It's the generalised stacking-fault energy: the excess over the perfect crystal, for each unit of area, as the crystal above a plane slips on that below. Its highest value is the unstable fault energy, and isn't a dislocation's Peierls barrier. On the straight path the atoms and the cell relax only along the normal. Its second half mirrors its first. On the free path they also relax sideways, at right angles to the vector. No atom relaxes along the vector, and the plane keeps its smallest cell, so a lower route may exist. The strain lies in the fault's plane, and the crystal is free along the normal.", "method": "r²SCAN, with plane waves and PAW, in a leaning periodic cell of 14 atoms with no vacuum, and one slip plane in its 23 Å. The learned potential PET-MAD mapped 165 shifts, up to 1.4 Å to either side of the straight path, in the unstrained neutral crystal. Its lowest route gave the free path's starts. The plane waves faded out smoothly about a cutoff of 390 eV, with Gaussian smearing of 0.05 eV, and energies are taken to zero width. It was relaxed on 7×7×1 k-points, and its energy is on 12×12×1. The DFT code's search for lower electronic states ran on each final structure, and included magnetic ones. HSE06, PBEsol and LDA repeated the highest points as single points on r²SCAN's structures, at 300, 300 and 300 eV. The structures were scaled by 0.999 for PBEsol and 0.991 for LDA, which brings the pure host to that functional's own volume. HSE06 took the coarser mesh, and its energies add r²SCAN's change from that to the finer one. There is no spin–orbit coupling, and no vibration or temperature. Neighbours are listed out to 3.00 Å, or to 1.22 times the nearest one's distance if that is more.", "known_errors": "The energy of slip hasn't been checked against measurements. Cells half as long again moved six curves' tops by 0.3% on average. A search on a wider grid, with about four times the points, found no lower unbroken path for any of 20 curves drawn at random. The effect of strain or of carriers hasn't been checked against measurements.", "geometry_r2SCAN": {"vector_in_the_printed_cells_ang": [1.968, -3.408, 0.0], "its_length_ang": 3.935, "gap_between_the_atomic_planes_ang": 2.454}, "straight_path": {"highest_energy_mJ_per_m2": {"r2SCAN": 1188, "HSE06": 1162, "PBEsol": 943, "LDA": 980}, "agreement": "The methods agree on the sign. They span 245, or 23% of their mean size.", "its_share_of_the_vector": 0.5, "steepest_slope_r2SCAN_GPa": 10.1, "curve_r2SCAN": {"share_of_the_vector": [0.071, 0.143, 0.214, 0.286, 0.357, 0.429, 0.5], "energy_mJ_per_m2": [37.3, 150, 336, 586, 866, 1098, 1188], "restoring_stress_GPa": [2.66, 5.34, 7.86, 9.76, 9.7, 6.18, 0.0], "expansion_along_the_normal_ang": [0.0, -0.01, -0.02, -0.03, -0.03, -0.03, -0.03], "gap_on_the_mesh_eV": [1.61, 1.49, 1.35, 1.18, 1.03, 0.96, 1.07], "shortest_distance_across_the_plane_ang": ["Al–As 2.46", "Al–As 2.48", "Al–As 2.52", "Al–As 2.58", "Al–As 2.67", "Al–As 2.80", "Al–As 2.97"]}, "at_the_highest_point_r2SCAN": {"on_the_coarser_mesh_mJ_per_m2": 1199, "nearest_inequivalent_atoms": [{"element": "Al", "height_ang": -4.52, "neighbours_ang": "3 As at 2.428, 1 As at 2.467", "bader_charge_e": 2.11}, {"element": "As", "height_ang": -2.06, "neighbours_ang": "3 Al at 2.461, 1 Al at 2.467", "bader_charge_e": -2.06}, {"element": "Al", "height_ang": -1.11, "neighbours_ang": "3 As at 2.461, 2 As at 2.970", "bader_charge_e": 1.99}, {"element": "As", "height_ang": 1.11, "neighbours_ang": "3 Al at 2.465, 2 Al at 2.970", "bader_charge_e": -2.01}, {"element": "Al", "height_ang": 2.07, "neighbours_ang": "1 As at 2.454, 3 As at 2.465", "bader_charge_e": 2.08}, {"element": "As", "height_ang": 4.52, "neighbours_ang": "3 Al at 2.428, 1 Al at 2.454", "bader_charge_e": -2.12}], "cell_ang": [[3.935, 0.0, 0.0], [1.968, 3.408, 0.0], [-0.984, -0.568, 23.153]], "atoms_ang": ["As 0.000 0.000 1.243", "Al 1.968 1.136 2.100", "As 1.968 1.136 4.555", "Al 3.935 2.272 5.412", "As 3.935 2.272 7.879", "Al 0.000 0.000 8.824", "As 2.951 1.704 11.048", "Al 4.919 2.840 12.006", "As 4.919 2.840 14.460", "Al 0.984 0.568 15.316", "As 0.984 0.568 17.771", "Al 2.951 1.704 18.629", "As 2.951 1.704 21.083", "Al 4.919 2.840 21.941"]}}, "free_path": {"highest_energy_mJ_per_m2": {"r2SCAN": 1076, "HSE06": 1049, "PBEsol": 829, "LDA": 861}, "agreement": "The methods agree on the sign. They span 247, or 26% of their mean size.", "its_share_of_the_vector": 0.5, "curve_r2SCAN": {"share_of_the_vector": [0.071, 0.143, 0.214, 0.286, 0.357, 0.429, 0.5, 0.571, 0.643, 0.714, 0.786, 0.857, 0.929], "energy_mJ_per_m2": [37.2, 148, 328, 562, 811, 1004, 1076, 1004, 811, 562, 328, 148, 37.2], "restoring_stress_GPa": [2.65, 5.22, 7.49, 8.93, 8.35, 4.96, 0.0, -4.96, -8.35, -8.94, -7.49, -5.22, -2.65], "expansion_along_the_normal_ang": [0.0, -0.01, -0.02, -0.05, -0.08, -0.1, -0.11, -0.1, -0.08, -0.05, -0.02, -0.01, 0.0], "move_to_the_side_ang": [-0.01, -0.06, -0.16, -0.25, -0.37, -0.48, -0.51, -0.48, -0.37, -0.25, -0.16, -0.06, -0.01], "gap_on_the_mesh_eV": [1.61, 1.48, 1.32, 1.12, 0.96, 0.93, 1.07, 0.93, 0.96, 1.12, 1.32, 1.48, 1.61], "shortest_distance_across_the_plane_ang": ["Al–As 2.46", "Al–As 2.48", "Al–As 2.51", "Al–As 2.57", "Al–As 2.65", "Al–As 2.78", "Al–As 2.95", "Al–As 2.78", "Al–As 2.65", "Al–As 2.57", "Al–As 2.51", "Al–As 2.48", "Al–As 2.46"]}, "at_the_highest_point_r2SCAN": {"on_the_coarser_mesh_mJ_per_m2": 1087, "nearest_inequivalent_atoms": [{"element": "Al", "height_ang": -4.47, "neighbours_ang": "3 As at 2.429, 1 As at 2.462", "bader_charge_e": 2.12}, {"element": "As", "height_ang": -2.01, "neighbours_ang": "1 Al at 2.417, 1 Al at 2.462, 2 Al at 2.476", "bader_charge_e": -2.06}, {"element": "Al", "height_ang": -1.08, "neighbours_ang": "1 As at 2.417, 2 As at 2.476, 2 As at 2.946", "bader_charge_e": 2.01}, {"element": "As", "height_ang": 1.08, "neighbours_ang": "1 Al at 2.438, 2 Al at 2.484, 2 Al at 2.946", "bader_charge_e": -2.02}, {"element": "Al", "height_ang": 2.05, "neighbours_ang": "1 As at 2.438, 1 As at 2.452, 2 As at 2.484", "bader_charge_e": 2.08}, {"element": "As", "height_ang": 4.5, "neighbours_ang": "3 Al at 2.429, 1 Al at 2.452", "bader_charge_e": -2.13}], "cell_ang": [[3.935, 0.0, 0.0], [1.968, 3.408, 0.0], [-1.43, -0.825, 23.074]], "atoms_ang": ["As 0.141 0.081 1.286", "Al 2.108 1.217 2.144", "As 2.124 1.226 4.598", "Al 4.093 2.363 5.457", "As 3.948 2.279 7.914", "Al -0.024 -0.014 8.846", "As 2.618 1.511 11.009", "Al 4.557 2.631 11.974", "As 4.606 2.659 14.425", "Al 0.670 0.387 15.283", "As 0.673 0.388 17.737", "Al 2.640 1.524 18.595", "As 2.644 1.527 21.048", "Al 4.612 2.663 21.907"]}}, "perfect_crystal_r2SCAN": {"space_group": "F-43m (216)", "unstrained_cell_to_which_the_indices_refer": {"a_ang": 5.679, "b_ang": 5.679, "c_ang": 5.679, "alpha": 90.0, "beta": 90.0, "gamma": 90.0}, "bulk_modulus_at_fixed_shape_and_sites_GPa": 76, "unstrained_gap_eV": 1.81, "stress_xx_yy_zz_GPa_tension_positive": [-3.7, -3.7, 0.0], "atoms": [{"element": "As", "neighbours_ang": "3 Al at 2.428, 1 Al at 2.454", "bader_charge_e": -2.13}, {"element": "Al", "neighbours_ang": "3 As at 2.428, 1 As at 2.454", "bader_charge_e": 2.13}]}, "run_times": ["r²SCAN relaxation of the perfect crystal, in the DFT code (2 atoms): 7 s on 8 vCPUs (AMD EPYC).", "a search of paths of slip on the learned potential PET-MAD (8 atoms): 29 s on 16 vCPUs (AMD EPYC).", "r²SCAN single points of the perfect crystal, in the DFT code (14 atoms): 76 s on 8 vCPUs (AMD EPYC).", "r²SCAN relaxations and single points along a slip, in the DFT code, 3 runs (14 atoms): 66 to 576 s each on 16 vCPUs (AMD EPYC 9R45, Intel Xeon).", "HSE06 single points on r²SCAN's structures, in the DFT code (14 atoms): 133 s on 16 vCPUs (Intel Xeon).", "PBEsol search for the perfect crystal's volume, in the DFT code (2 atoms): 4 s on 8 vCPUs (AMD EPYC).", "PBEsol single points on r²SCAN's structures, in the DFT code (14 atoms): 38 s on 16 vCPUs (AMD EPYC 9755).", "LDA search for the perfect crystal's volume, in the DFT code (2 atoms): 10 s on 8 vCPUs (Intel Xeon).", "LDA single points on r²SCAN's structures, in the DFT code (14 atoms): 66 s on 16 vCPUs (Intel Xeon)."]}